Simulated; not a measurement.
{"series": "Reactions with GeH3 in the gas: abstraction, at a precursor's F", "what_changes": "the precursor, which may be a fragment of one or the product of its earlier exchanges, and may never have been made", "about": "These values are gathered from the members' own records, and the series may have further members that aren't given here. A pair of members is compared in the methods that have both. The methods disagree on it if two put it in opposite orders, each by more than any stated margin, and it's otherwise too close to tell if one is within that margin. Signs are counted likewise. A percentage is null where the mean size is within the margin. Agreement between methods doesn't show that they're right.", "quantities": [{"quantity": "the reaction's enthalpy at 298 K, in kJ/mol", "methods_and_checks": ["Single points in def2-TZVPD in PySCF, on ωB97X-D3(BJ) structures (or in a few cases ωB97X-V's) that the learned potential OrbMol-v2 proposed, with harmonic thermal terms. Each is one reaction of free molecules in the gas, which was listed by rule, and the pair may react faster in another way. Against measurements on small molecules, ωB97M-V missed three of our five marks. Its reaction enthalpies are off by 7 kJ/mol on average (8%) in 27 cases with no transition metal, which passed, and by 20 (24%) in 14 with one, which missed. Its 16 rates of abstraction are off threefold on average, which passed. Its 12 other rates are off twentyfold, and their changes between like cases by 106%, which missed. The worst are its only two of transition metals: Ti(NMe2)4 with NH3 is ten million times too slow, for no known reason, and Fe(CO)4 with H2, which changes spin, 20,000 times too fast. Its 20 activation energies are off by 7 kJ/mol (42%), which missed. In that order CCSD(T), which lacks that Ti case, is off by 6%, 16%, elevenfold, eightfold and 21%. Four more cases have no calculated rate. Nearly all the rates are of silanes and germanes, and none is of Mo, W, Ru, Rh or Ir, nor of an exchange between centres, a silylation, an addition to an oxo or a transfer of O."], "members": [{"member": "AlF3 + GeH3 → AlF2 + GeH3F", "ωB97M-V": 119.4, "PW6B95-D3(BJ)": 106.4, "PBE0-D3(BJ)": 105.0, "r²SCAN-D4": 111.2}, {"member": "GaF3 + GeH3 → GaF2 + GeH3F", "note": "Its own record has doubts.", "ωB97M-V": -22.9, "PW6B95-D3(BJ)": -27.0, "PBE0-D3(BJ)": -22.4, "r²SCAN-D4": -19.9}, {"member": "HfF4 + GeH3 → HfF3 + GeH3F", "note": "Its own record has doubts.", "ωB97M-V": 131.9, "PW6B95-D3(BJ)": 126.0, "PBE0-D3(BJ)": 128.5, "r²SCAN-D4": 134.9}, {"member": "InF3 + GeH3 → InF2 + GeH3F", "ωB97M-V": -103.9, "PW6B95-D3(BJ)": -114.3, "PBE0-D3(BJ)": -108.7, "r²SCAN-D4": -107.3}, {"member": "IrF6 + GeH3 → IrF5 + GeH3F (IrF6 as a quartet) (IrF5 as a triplet)", "note": "Its own record has doubts.", "ωB97M-V": -225.2, "PW6B95-D3(BJ)": -209.4, "PBE0-D3(BJ)": -186.8, "r²SCAN-D4": -132.2}, {"member": "MoF6 + GeH3 → MoF5 + GeH3F", "ωB97M-V": -183.5, "PW6B95-D3(BJ)": -175.6, "PBE0-D3(BJ)": -162.0, "r²SCAN-D4": -107.6}, {"member": "NbF5 + GeH3 → NbF4 + GeH3F", "ωB97M-V": -22.0, "PW6B95-D3(BJ)": -20.9, "PBE0-D3(BJ)": -11.9, "r²SCAN-D4": 19.1}, {"member": "PtF6 + GeH3 → PtF5 + GeH3F (PtF6 as a triplet)", "note": "Its own record has doubts.", "ωB97M-V": -358.1, "PW6B95-D3(BJ)": -336.4, "PBE0-D3(BJ)": -315.4, "r²SCAN-D4": -259.0}, {"member": "RhF6 + GeH3 → RhF5 + GeH3F (RhF6 as a quartet) (RhF5 as a triplet)", "note": "Its own record has doubts.", "ωB97M-V": -379.6, "PW6B95-D3(BJ)": -356.3, "PBE0-D3(BJ)": -332.5, "r²SCAN-D4": -254.3}, {"member": "RuF5 + GeH3 → RuF4 + GeH3F (RuF5 as a quartet) (RuF4 as a quintet)", "note": "Its own record has doubts.", "ωB97M-V": -292.9, "PW6B95-D3(BJ)": -278.3, "PBE0-D3(BJ)": -269.6, "r²SCAN-D4": -229.7}, {"member": "RuOF4 + GeH3 → RuOF3 + GeH3F", "ωB97M-V": -258.9, "PW6B95-D3(BJ)": -251.8, "PBE0-D3(BJ)": -238.9, "r²SCAN-D4": -193.7}, {"member": "SiF4 + GeH3 → SiF3 + GeH3F", "ωB97M-V": 156.6, "PW6B95-D3(BJ)": 144.8, "PBE0-D3(BJ)": 143.0, "r²SCAN-D4": 146.9}, {"member": "TaF5 + GeH3 → TaF4 + GeH3F", "note": "Its own record has doubts.", "ωB97M-V": 45.2, "PW6B95-D3(BJ)": 44.0, "PBE0-D3(BJ)": 48.3, "r²SCAN-D4": 64.0}, {"member": "TiF4 + GeH3 → TiF3 + GeH3F", "ωB97M-V": 7.0, "PW6B95-D3(BJ)": 9.4, "PBE0-D3(BJ)": 23.1, "r²SCAN-D4": 59.4}, {"member": "WF6 + GeH3 → WF5 + GeH3F", "note": "Its own record has doubts.", "ωB97M-V": -39.0, "PW6B95-D3(BJ)": -34.4, "PBE0-D3(BJ)": -25.1, "r²SCAN-D4": 14.5}, {"member": "WOF4 + GeH3 → WOF3 + GeH3F", "note": "Its own record has doubts.", "ωB97M-V": 1.4, "PW6B95-D3(BJ)": 4.3, "PBE0-D3(BJ)": 11.2, "r²SCAN-D4": 34.7}, {"member": "ZrF4 + GeH3 → ZrF3 + GeH3F", "ωB97M-V": 120.1, "PW6B95-D3(BJ)": 116.5, "PBE0-D3(BJ)": 120.6, "r²SCAN-D4": 130.1}], "agreement": {"margin": 4.0, "all methods": {"on_each_member's_sign": {"agree": 14, "disagree": 2, "too_close_to_tell": 1}, "on_each_pair's_order": {"agree": 131, "disagree": 2, "too_close_to_tell": 3}}, "PW6B95-D3(BJ) against ωB97M-V": {"on_each_member's_sign": {"agree": 16, "disagree": 0, "too_close_to_tell": 1}, "on_each_pair's_order": {"agree": 134, "disagree": 0, "too_close_to_tell": 2}, "mean_difference": 3.02, "mean_absolute_difference_as_percent_of_the_mean_size": 6.1, "mean_absolute_difference_in_changes_between_members_as_percent_of_their_mean_size": 6.3}, "PBE0-D3(BJ) against ωB97M-V": {"on_each_member's_sign": {"agree": 16, "disagree": 0, "too_close_to_tell": 1}, "on_each_pair's_order": {"agree": 133, "disagree": 0, "too_close_to_tell": 3}, "mean_difference": 12.4, "mean_absolute_difference_as_percent_of_the_mean_size": 11.5, "mean_absolute_difference_in_changes_between_members_as_percent_of_their_mean_size": 10.4}, "r²SCAN-D4 against ωB97M-V": {"on_each_member's_sign": {"agree": 14, "disagree": 2, "too_close_to_tell": 1}, "on_each_pair's_order": {"agree": 131, "disagree": 2, "too_close_to_tell": 3}, "mean_difference": 42.1, "mean_absolute_difference_as_percent_of_the_mean_size": 30.7, "mean_absolute_difference_in_changes_between_members_as_percent_of_their_mean_size": 23.4}}}, {"quantity": "the enthalpy of the fastest path's highest saddle over the free reactants at 298 K, in kJ/mol", "methods_and_checks": ["Single points in def2-TZVPD in PySCF, on ωB97X-D3(BJ) structures (or in a few cases ωB97X-V's) that the learned potential OrbMol-v2 proposed, with harmonic thermal terms. Each is one reaction of free molecules in the gas, which was listed by rule, and the pair may react faster in another way. Against measurements on small molecules, ωB97M-V missed three of our five marks. Its reaction enthalpies are off by 7 kJ/mol on average (8%) in 27 cases with no transition metal, which passed, and by 20 (24%) in 14 with one, which missed. Its 16 rates of abstraction are off threefold on average, which passed. Its 12 other rates are off twentyfold, and their changes between like cases by 106%, which missed. The worst are its only two of transition metals: Ti(NMe2)4 with NH3 is ten million times too slow, for no known reason, and Fe(CO)4 with H2, which changes spin, 20,000 times too fast. Its 20 activation energies are off by 7 kJ/mol (42%), which missed. In that order CCSD(T), which lacks that Ti case, is off by 6%, 16%, elevenfold, eightfold and 21%. Four more cases have no calculated rate. Nearly all the rates are of silanes and germanes, and none is of Mo, W, Ru, Rh or Ir, nor of an exchange between centres, a silylation, an addition to an oxo or a transfer of O."], "members": [{"member": "AlF3 + GeH3 → AlF2 + GeH3F", "ωB97M-V": 62.8, "PW6B95-D3(BJ)": 44.8, "PBE0-D3(BJ)": 41.2, "r²SCAN-D4": 41.1}, {"member": "GaF3 + GeH3 → GaF2 + GeH3F", "note": "Its own record has doubts.", "ωB97M-V": -14.7, "PW6B95-D3(BJ)": -24.1, "PBE0-D3(BJ)": -23.6, "r²SCAN-D4": -30.0}, {"member": "HfF4 + GeH3 → HfF3 + GeH3F", "note": "Its own record has doubts.", "ωB97M-V": 90.6, "PW6B95-D3(BJ)": 82.4, "PBE0-D3(BJ)": 84.7, "r²SCAN-D4": 84.8}, {"member": "NbF5 + GeH3 → NbF4 + GeH3F", "ωB97M-V": 13.0, "PW6B95-D3(BJ)": 1.6, "PBE0-D3(BJ)": 7.3, "r²SCAN-D4": 6.6}, {"member": "SiF4 + GeH3 → SiF3 + GeH3F", "ωB97M-V": 164.2, "PW6B95-D3(BJ)": 151.1, "PBE0-D3(BJ)": 147.7, "r²SCAN-D4": 146.3}, {"member": "TaF5 + GeH3 → TaF4 + GeH3F", "note": "Its own record has doubts.", "ωB97M-V": 36.1, "PW6B95-D3(BJ)": 27.8, "PBE0-D3(BJ)": 34.5, "r²SCAN-D4": 35.9}, {"member": "TiF4 + GeH3 → TiF3 + GeH3F", "ωB97M-V": 39.0, "PW6B95-D3(BJ)": 28.7, "PBE0-D3(BJ)": 34.2, "r²SCAN-D4": 33.1}, {"member": "WF6 + GeH3 → WF5 + GeH3F", "note": "Its own record has doubts.", "ωB97M-V": 13.2, "PW6B95-D3(BJ)": -10.7, "PBE0-D3(BJ)": -4.5, "r²SCAN-D4": -6.7}, {"member": "WOF4 + GeH3 → WOF3 + GeH3F", "note": "Its own record has doubts.", "ωB97M-V": 26.2, "PW6B95-D3(BJ)": 0.7, "PBE0-D3(BJ)": 7.0, "r²SCAN-D4": 3.6}, {"member": "ZrF4 + GeH3 → ZrF3 + GeH3F", "ωB97M-V": 82.8, "PW6B95-D3(BJ)": 75.1, "PBE0-D3(BJ)": 77.8, "r²SCAN-D4": 78.9}], "agreement": {"margin": 4.0, "all methods": {"on_each_member's_sign": {"agree": 7, "disagree": 1, "too_close_to_tell": 2}, "on_each_pair's_order": {"agree": 42, "disagree": 0, "too_close_to_tell": 3}}, "PW6B95-D3(BJ) against ωB97M-V": {"on_each_member's_sign": {"agree": 7, "disagree": 1, "too_close_to_tell": 2}, "on_each_pair's_order": {"agree": 42, "disagree": 0, "too_close_to_tell": 3}, "mean_difference": -13.6, "mean_absolute_difference_as_percent_of_the_mean_size": 25.0, "mean_absolute_difference_in_changes_between_members_as_percent_of_their_mean_size": 12.7}, "PBE0-D3(BJ) against ωB97M-V": {"on_each_member's_sign": {"agree": 9, "disagree": 1}, "on_each_pair's_order": {"agree": 42, "disagree": 0, "too_close_to_tell": 3}, "mean_difference": -10.7, "mean_absolute_difference_as_percent_of_the_mean_size": 19.7, "mean_absolute_difference_in_changes_between_members_as_percent_of_their_mean_size": 14.5}, "r²SCAN-D4 against ωB97M-V": {"on_each_member's_sign": {"agree": 8, "disagree": 1, "too_close_to_tell": 1}, "on_each_pair's_order": {"agree": 42, "disagree": 0, "too_close_to_tell": 3}, "mean_difference": -12.0, "mean_absolute_difference_as_percent_of_the_mean_size": 22.0, "mean_absolute_difference_in_changes_between_members_as_percent_of_their_mean_size": 16.9}}}]}